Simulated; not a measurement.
{"series": "Wet etching of SiF₃–OSiH₃ by HF₂⁻", "what_changes": "the number of explicit waters", "about": "These values are gathered from the members' own records, and the series may have further members that aren't given here. A pair of members is compared in the methods that have both. The methods disagree on it if two put it in opposite orders, each by more than any stated margin, and it's otherwise too close to tell if one is within that margin. Signs are counted likewise. A percentage is null where the mean size is within the margin. Agreement between methods doesn't show that they're right.", "quantities": [{"quantity": "the free-energy barrier at 25 °C, in kJ/mol, as the largest rise from the separate reactants, their complex or an intermediate", "methods_and_checks": ["Each cluster is a free molecule, whose name gives the bond that breaks after a dash, or as atoms 1 and 2 of its SMILES, and one step's rate isn't a film's etch rate. The functionals' values are def2-TZVPD single points by PySCF 2.15.1, in SMD water unless another continuum is named, on B3LYP-D4's structures, which a learned potential proposed, and with B3LYP-D4's vibrations. Any CCSD(T) is Psi4 1.11's DLPNO, with MP2's correction to the basis limit and ωB97M-V's solvation. The separate reactants are the cluster alone, and the etchant with its waters, each at 1 mol/L but for water, which is pure. Every method's barrier is along the path whose top is the lowest found by ωB97M-V, though it may start from a minimum beside that path, and every method's highest free energy is on that same path, which needn't be the lowest by the other methods. These calculations missed their check against measurements. ωB97M-V's barriers are 13 kJ/mol (17%) off on average for molecules in water, and order 49 of 53 clearly different pairs rightly, but its differences are about as far off as the measured ones are large. Against films' etch rates it's 27 kJ/mol (30%) off for Si, Ge and their compounds, and 44 (54%) too low for metals' oxides. It orders only 24 of 35 clear pairs of films rightly, and wrongly makes nitride faster than silica in dilute HF, and Ge slower than Si in H₂O₂.", {"for": ["no further water molecules", "1 further water molecule"], "about": "The continuum alone hydrates a small ion too weakly, so with few waters the separate reactants lie too high, by tens of kJ/mol where there are none, and the levels above them are too low. The barrier can still be much higher, with so little water to carry a proton or hydrate the group that leaves."}], "members": [{"member": "no further water molecules", "note": "Associative.", "ωB97M-V": 60.7, "PBE0-D3(BJ)": 62.0, "r²SCAN-D4": 55.0, "LC-ωPBE-D3(BJ)": 60.0, "CCSD(T)": 70.4, "ωB97M-V in C-PCM": 62.4}, {"member": "1 further water molecule", "note": "Associative.", "ωB97M-V": 27.8, "PBE0-D3(BJ)": 32.6, "r²SCAN-D4": 26.2, "LC-ωPBE-D3(BJ)": 32.3, "CCSD(T)": 31.6, "ωB97M-V in C-PCM": 32.2}, {"member": "2 further water molecules", "note": "Associative. Its record lists a doubt.", "ωB97M-V": 35.6, "PBE0-D3(BJ)": 39.3, "r²SCAN-D4": 30.1, "LC-ωPBE-D3(BJ)": 41.6, "CCSD(T)": 40.6, "ωB97M-V in C-PCM": 38.8}, {"member": "3 further water molecules", "note": "Associative.", "ωB97M-V": 26.1, "PBE0-D3(BJ)": 32.0, "r²SCAN-D4": 26.3, "LC-ωPBE-D3(BJ)": 34.6, "CCSD(T)": 36.5, "ωB97M-V in C-PCM": 29.4}, {"member": "4 further water molecules", "note": "Associative.", "ωB97M-V": 33.1, "PBE0-D3(BJ)": 37.5, "r²SCAN-D4": 31.0, "LC-ωPBE-D3(BJ)": 40.5, "ωB97M-V in C-PCM": 33.4}, {"member": "6 further water molecules", "note": "Associative.", "ωB97M-V": 29.4, "PBE0-D3(BJ)": 36.3, "r²SCAN-D4": 31.5, "LC-ωPBE-D3(BJ)": 31.8, "ωB97M-V in C-PCM": 35.3}], "agreement": {"margin": 4.0, "all methods": {"on_each_member's_sign": {"agree": 6, "disagree": 0}, "on_each_pair's_order": {"agree": 5, "disagree": 0, "too_close_to_tell": 10}}, "PBE0-D3(BJ) against ωB97M-V": {"on_each_member's_sign": {"agree": 6, "disagree": 0}, "on_each_pair's_order": {"agree": 9, "disagree": 0, "too_close_to_tell": 6}, "mean_difference": 4.5, "mean_absolute_difference_as_percent_of_the_mean_size": 12.7, "mean_absolute_difference_in_changes_between_members_as_percent_of_their_mean_size": 17.5}, "r²SCAN-D4 against ωB97M-V": {"on_each_member's_sign": {"agree": 6, "disagree": 0}, "on_each_pair's_order": {"agree": 7, "disagree": 0, "too_close_to_tell": 8}, "mean_difference": -2.1, "mean_absolute_difference_as_percent_of_the_mean_size": 8.1, "mean_absolute_difference_in_changes_between_members_as_percent_of_their_mean_size": 28.3}, "LC-ωPBE-D3(BJ) against ωB97M-V": {"on_each_member's_sign": {"agree": 6, "disagree": 0}, "on_each_pair's_order": {"agree": 10, "disagree": 0, "too_close_to_tell": 5}, "mean_difference": 4.68, "mean_absolute_difference_as_percent_of_the_mean_size": 13.9, "mean_absolute_difference_in_changes_between_members_as_percent_of_their_mean_size": 31.2}, "ωB97M-V in C-PCM against ωB97M-V": {"on_each_member's_sign": {"agree": 6, "disagree": 0}, "on_each_pair's_order": {"agree": 7, "disagree": 0, "too_close_to_tell": 8}, "mean_difference": 3.13, "mean_absolute_difference_as_percent_of_the_mean_size": 8.8, "mean_absolute_difference_in_changes_between_members_as_percent_of_their_mean_size": 18.1}, "CCSD(T) against ωB97M-V": {"on_each_member's_sign": {"agree": 4, "disagree": 0}, "on_each_pair's_order": {"agree": 5, "disagree": 0, "too_close_to_tell": 1}, "mean_difference": 7.23, "mean_absolute_difference_as_percent_of_the_mean_size": 19.2, "mean_absolute_difference_in_changes_between_members_as_percent_of_their_mean_size": 22.0}}}, {"quantity": "the path's highest free energy above the separate reactants at 25 °C, in kJ/mol", "methods_and_checks": ["Each cluster is a free molecule, whose name gives the bond that breaks after a dash, or as atoms 1 and 2 of its SMILES, and one step's rate isn't a film's etch rate. The functionals' values are def2-TZVPD single points by PySCF 2.15.1, in SMD water unless another continuum is named, on B3LYP-D4's structures, which a learned potential proposed, and with B3LYP-D4's vibrations. Any CCSD(T) is Psi4 1.11's DLPNO, with MP2's correction to the basis limit and ωB97M-V's solvation. The separate reactants are the cluster alone, and the etchant with its waters, each at 1 mol/L but for water, which is pure. Every method's barrier is along the path whose top is the lowest found by ωB97M-V, though it may start from a minimum beside that path, and every method's highest free energy is on that same path, which needn't be the lowest by the other methods. These calculations missed their check against measurements. ωB97M-V's barriers are 13 kJ/mol (17%) off on average for molecules in water, and order 49 of 53 clearly different pairs rightly, but its differences are about as far off as the measured ones are large. Against films' etch rates it's 27 kJ/mol (30%) off for Si, Ge and their compounds, and 44 (54%) too low for metals' oxides. It orders only 24 of 35 clear pairs of films rightly, and wrongly makes nitride faster than silica in dilute HF, and Ge slower than Si in H₂O₂.", {"for": ["no further water molecules", "1 further water molecule"], "about": "The continuum alone hydrates a small ion too weakly, so with few waters the separate reactants lie too high, by tens of kJ/mol where there are none, and the levels above them are too low. The barrier can still be much higher, with so little water to carry a proton or hydrate the group that leaves."}], "members": [{"member": "no further water molecules", "ωB97M-V": 27.2, "PBE0-D3(BJ)": 37.5, "r²SCAN-D4": 21.9, "LC-ωPBE-D3(BJ)": 36.2, "CCSD(T)": 37.2, "ωB97M-V in C-PCM": 31.2}, {"member": "1 further water molecule", "ωB97M-V": 27.3, "PBE0-D3(BJ)": 31.2, "r²SCAN-D4": 24.3, "LC-ωPBE-D3(BJ)": 31.9, "CCSD(T)": 30.6, "ωB97M-V in C-PCM": 32.2}, {"member": "2 further water molecules", "ωB97M-V": 35.6, "PBE0-D3(BJ)": 39.3, "r²SCAN-D4": 30.1, "LC-ωPBE-D3(BJ)": 41.6, "CCSD(T)": 40.6, "ωB97M-V in C-PCM": 38.8}, {"member": "3 further water molecules", "ωB97M-V": 26.1, "PBE0-D3(BJ)": 32.0, "r²SCAN-D4": 20.4, "LC-ωPBE-D3(BJ)": 34.6, "CCSD(T)": 36.5, "ωB97M-V in C-PCM": 29.4}, {"member": "4 further water molecules", "ωB97M-V": 33.1, "PBE0-D3(BJ)": 37.5, "r²SCAN-D4": 27.8, "LC-ωPBE-D3(BJ)": 40.5, "ωB97M-V in C-PCM": 33.4}, {"member": "6 further water molecules", "ωB97M-V": 29.4, "PBE0-D3(BJ)": 36.3, "r²SCAN-D4": 31.5, "LC-ωPBE-D3(BJ)": 31.8, "ωB97M-V in C-PCM": 35.3}], "agreement": {"margin": 4.0, "all methods": {"on_each_member's_sign": {"agree": 6, "disagree": 0}, "on_each_pair's_order": {"agree": 2, "disagree": 1, "too_close_to_tell": 12}}, "PBE0-D3(BJ) against ωB97M-V": {"on_each_member's_sign": {"agree": 6, "disagree": 0}, "on_each_pair's_order": {"agree": 4, "disagree": 0, "too_close_to_tell": 11}, "mean_difference": 5.85, "mean_absolute_difference_as_percent_of_the_mean_size": 19.6, "mean_absolute_difference_in_changes_between_members_as_percent_of_their_mean_size": 64.6}, "r²SCAN-D4 against ωB97M-V": {"on_each_member's_sign": {"agree": 6, "disagree": 0}, "on_each_pair's_order": {"agree": 5, "disagree": 0, "too_close_to_tell": 10}, "mean_difference": -3.78, "mean_absolute_difference_as_percent_of_the_mean_size": 15.1, "mean_absolute_difference_in_changes_between_members_as_percent_of_their_mean_size": 69.1}, "LC-ωPBE-D3(BJ) against ωB97M-V": {"on_each_member's_sign": {"agree": 6, "disagree": 0}, "on_each_pair's_order": {"agree": 7, "disagree": 0, "too_close_to_tell": 8}, "mean_difference": 6.32, "mean_absolute_difference_as_percent_of_the_mean_size": 21.2, "mean_absolute_difference_in_changes_between_members_as_percent_of_their_mean_size": 68.5}, "ωB97M-V in C-PCM against ωB97M-V": {"on_each_member's_sign": {"agree": 6, "disagree": 0}, "on_each_pair's_order": {"agree": 3, "disagree": 0, "too_close_to_tell": 12}, "mean_difference": 3.6, "mean_absolute_difference_as_percent_of_the_mean_size": 12.1, "mean_absolute_difference_in_changes_between_members_as_percent_of_their_mean_size": 50.2}, "CCSD(T) against ωB97M-V": {"on_each_member's_sign": {"agree": 4, "disagree": 0}, "on_each_pair's_order": {"agree": 2, "disagree": 0, "too_close_to_tell": 4}, "mean_difference": 7.18, "mean_absolute_difference_as_percent_of_the_mean_size": 24.7, "mean_absolute_difference_in_changes_between_members_as_percent_of_their_mean_size": 92.0}}}]}